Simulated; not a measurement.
{"formula": "Fr4IBr3", "space_group": "Cmmm", "property": "effective masses", "method": {"name": "r²SCAN+rVV10 without spin–orbit coupling or phonons, as the bare bands' conductivity masses, averaged over each edge's carriers at 300 K", "program": "The DFT code and BoltzTraP2 26.3.1"}, "notes": ["A carrier's mass is the harmonic mean over directions.", "The distance to the next band is the least at one k-point, among the states within 0.1 eV of the edge.", "Spin–orbit coupling on its heavy atoms can change the masses markedly.", "The remaining notes are on the crystal's structure and ground state.", "Nearly all the compounds of Fr from which the hull is built are copies of like elements' compounds, so a missing competing phase is likelier than usual.", "The gap of a halide in r²SCAN+rVV10 is typically 25 to 35% too narrow, by our tests.", "With spin–orbit coupling a gap in r²SCAN+rVV10 is usually too narrow, so it needn't be nearer the real one than the gap without."], "caution": "Some of these results are doubtful; see the notes after them.", "values": {"electron_mass_mₑ": 0.34, "electron_density_of_states_mass_mₑ": 0.33, "effective_density_of_conduction_states_at_300_K_per_cm3": 4.8e+18, "conduction_bottom_at": "Γ", "distance_to_the_next_conduction_band_eV": 0.82, "hole_mass_mₑ": 4.2, "hole_masses_by_direction_mₑ": {"along c": 2.4, "along a": 6.0, "along b": 7.1}, "hole_density_of_states_mass_mₑ": 6.4, "effective_density_of_valence_states_at_300_K_per_cm3": 4.1e+20, "valence_top_at": "Γ", "distance_to_the_next_valence_band_eV": 0.0}, "structure": {"cell": {"a": 10.584, "b": 14.973, "c": 5.294}, "sites": [["Fr", "4g", 0.2376, 0, 0], ["Fr", "4j", 0, 0.2441, 0.5], ["I", "2c", 0.5, 0, 0.5], ["Br", "2d", 0, 0, 0.5], ["Br", "4e", 0.25, 0.25, 0]], "relaxed_in": "r²SCAN+rVV10", "starting_structure": "a guess, made by putting other elements into another crystal's structure, with its cell estimated from like compounds, by learned potentials and a fit to DFT's volumes"}, "ground_state": {"method": "r²SCAN+rVV10", "program": "dft", "energy_above_hull_meV_per_atom": 61, "magnetic_order": "none"}, "notes_on_the_results": {"on_the_method": {"known_error": "We have no test on bands as narrow as its holes', whose masses depend strongly on the functional, and whose real carriers often hop as small polarons, while in our tests the electrons' masses of 12 semiconductors were 8% off HSE06's."}}, "run_times": {"this_property": ["r²SCAN+rVV10 single point with band energies (8 atoms, 32 k-points, bands at 30 k-points): 50 s on 4 vCPUs (Intel Xeon).", "r²SCAN+rVV10 single point with band energies, 5 runs (8 atoms, 32 k-points): from 25 s (bands at 59 k-points) to 48 s (bands at 320 k-points) on 16 vCPUs (Intel Xeon), summing to 3.4 min.", "BoltzTraP2, band interpolation and Boltzmann transport (8 atoms, 8 bands, 494 irreducible k-points): 16 s on 4 vCPUs (AMD EPYC).", "Together these used 59 vCPU-minutes."]}}